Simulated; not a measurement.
{"series": "Competing phases: a (110) superlattice of rutile TiO₂ and another oxide, with 1 and 3 planes of cations in turn, stress-free", "what_changes": "that oxide", "about": "These values are gathered from the members' own records, and the series may have further members that aren't given here. A pair of members is compared in the methods that have both. The methods disagree on it if two put it in opposite orders, each by more than any stated margin, and it's otherwise too close to tell if one is within that margin. Signs are counted likewise. A percentage is null where the mean size is within the margin. Agreement between methods doesn't show that they're right.", "quantities": [{"quantity": "its energy over the compounds into which it could split, in meV per formula unit", "methods_and_checks": ["DFT in VASP at 0 K, in small ordered cells, from structures that the learned potential PET-MAD proposed. Each functional has its own relaxations, but for HSE06, which is on the r²SCAN+rVV10 structures. For such cells it has no check against measurements."], "members": [{"member": "GeO₂", "r²SCAN+rVV10": 28.3, "PBEsol": 17.4, "LDA": 19.7, "HSE06": 27.5}, {"member": "SnO₂", "r²SCAN+rVV10": 60.2, "PBEsol": 61.4, "LDA": 70.6, "HSE06": 55.7}], "agreement": {"margin": 1.5, "all methods": {"on_each_member's_sign": {"agree": 2, "disagree": 0}, "on_each_pair's_order": {"agree": 1, "disagree": 0}}, "PBEsol against r²SCAN+rVV10": {"on_each_member's_sign": {"agree": 2, "disagree": 0}, "on_each_pair's_order": {"agree": 1, "disagree": 0}, "mean_difference": -4.85, "mean_absolute_difference_as_percent_of_the_mean_size": 13.7, "mean_absolute_difference_in_changes_between_members_as_percent_of_their_mean_size": 37.9}, "LDA against r²SCAN+rVV10": {"on_each_member's_sign": {"agree": 2, "disagree": 0}, "on_each_pair's_order": {"agree": 1, "disagree": 0}, "mean_difference": 0.9, "mean_absolute_difference_as_percent_of_the_mean_size": 21.5, "mean_absolute_difference_in_changes_between_members_as_percent_of_their_mean_size": 59.6}, "HSE06 against r²SCAN+rVV10": {"on_each_member's_sign": {"agree": 2, "disagree": 0}, "on_each_pair's_order": {"agree": 1, "disagree": 0}, "mean_difference": -2.65, "mean_absolute_difference_as_percent_of_the_mean_size": 6.0, "mean_absolute_difference_in_changes_between_members_as_percent_of_their_mean_size": 11.6}}}]}